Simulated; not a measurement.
{"series": "Ordered monolayers: R–NH₂ → RNH₂*; bare RuO₂(110); 2.55 molecules per nm²", "what_changes": "the tail", "about": "These values are gathered from the members' own records, and the series may have further members that aren't given here. A pair of members is compared in the methods that have both. The methods disagree on it if two put it in opposite orders, each by more than any stated margin, and it's otherwise too close to tell if one is within that margin. Signs are counted likewise. A percentage is null where the mean size is within the margin. Agreement between methods doesn't show that they're right.", "quantities": [{"quantity": "the energy of the equation, per molecule, in eV", "methods_and_checks": ["Plane-wave PAW DFT in VASP 6.6.1, at 0 K with no vibrations. rev-vdW-DF2 relaxed the structures, and r²SCAN+rVV10, optB88-vdW and BEEF-vdW are single points on those. These calculations missed our marks against measured monolayers, as their changes of work function are off by 69 to 87%, mostly too negative, and their energies are unchecked. A second, harder search of 55 random layers found a packing over 0.1 eV lower for 3 of them, by up to 0.3 eV (16%). It moved their changes of work function, which depend strongly on the packing, by about 0.14 eV (12%) on average, and by up to 1.6 eV."], "members": [{"member": "R = butyl", "note": "A run with spin in rev-vdW-DF2, on the relaxations' k-points, kept 1.3 μB a cell, which the values leave out.", "rev-vdW-DF2": -2.42, "r²SCAN+rVV10": -2.54, "optB88-vdW": -2.62, "BEEF-vdW": -1.86}, {"member": "R = phenyl", "note": "A run with spin in rev-vdW-DF2, on the relaxations' k-points, kept 1.3 μB a cell, which the values leave out.", "rev-vdW-DF2": -2.3, "r²SCAN+rVV10": -2.43, "optB88-vdW": -2.49, "BEEF-vdW": -1.73}, {"member": "R = octyl", "note": "A run with spin in rev-vdW-DF2, on the relaxations' k-points, kept 1.3 μB a cell, which the values leave out.", "rev-vdW-DF2": -2.74, "r²SCAN+rVV10": -2.86, "optB88-vdW": -3.06, "BEEF-vdW": -2.12}, {"member": "R = 1H,1H,2H,2H-perfluorodecyl", "note": "A run with spin in rev-vdW-DF2, on the relaxations' k-points, kept 1.3 μB a cell, which the values leave out.", "rev-vdW-DF2": -2.74, "r²SCAN+rVV10": -3.02, "optB88-vdW": -3.27, "BEEF-vdW": -2.43}, {"member": "R = dodecyl", "note": "A run with spin in rev-vdW-DF2, on the relaxations' k-points, kept 1.3 μB a cell, which the values leave out.", "rev-vdW-DF2": -3.04, "r²SCAN+rVV10": -3.16, "optB88-vdW": -3.49, "BEEF-vdW": -2.36}, {"member": "R = octadecyl", "note": "A run with spin in rev-vdW-DF2, on the relaxations' k-points, kept 1.3 μB a cell, which the values leave out.", "rev-vdW-DF2": -3.54, "r²SCAN+rVV10": -3.71, "optB88-vdW": -4.23, "BEEF-vdW": -2.74}], "agreement": {"margin": 0.1, "all methods": {"on_each_member's_sign": {"agree": 6, "disagree": 0}, "on_each_pair's_order": {"agree": 13, "disagree": 0, "too_close_to_tell": 2}}, "r²SCAN+rVV10 against rev-vdW-DF2": {"on_each_member's_sign": {"agree": 6, "disagree": 0}, "on_each_pair's_order": {"agree": 14, "disagree": 0, "too_close_to_tell": 1}, "mean_difference": -0.157, "mean_absolute_difference_as_percent_of_the_mean_size": 5.6, "mean_absolute_difference_in_changes_between_members_as_percent_of_their_mean_size": 11.9}, "optB88-vdW against rev-vdW-DF2": {"on_each_member's_sign": {"agree": 6, "disagree": 0}, "on_each_pair's_order": {"agree": 14, "disagree": 0, "too_close_to_tell": 1}, "mean_difference": -0.397, "mean_absolute_difference_as_percent_of_the_mean_size": 14.2, "mean_absolute_difference_in_changes_between_members_as_percent_of_their_mean_size": 44.9}, "BEEF-vdW against rev-vdW-DF2": {"on_each_member's_sign": {"agree": 6, "disagree": 0}, "on_each_pair's_order": {"agree": 13, "disagree": 0, "too_close_to_tell": 2}, "mean_difference": 0.59, "mean_absolute_difference_as_percent_of_the_mean_size": 21.1, "mean_absolute_difference_in_changes_between_members_as_percent_of_their_mean_size": 35.5}}}, {"quantity": "the change of work function, in eV", "methods_and_checks": ["Plane-wave PAW DFT in VASP 6.6.1, at 0 K with no vibrations. rev-vdW-DF2 relaxed the structures, and r²SCAN+rVV10, optB88-vdW and BEEF-vdW are single points on those. These calculations missed our marks against measured monolayers, as their changes of work function are off by 69 to 87%, mostly too negative, and their energies are unchecked. A second, harder search of 55 random layers found a packing over 0.1 eV lower for 3 of them, by up to 0.3 eV (16%). It moved their changes of work function, which depend strongly on the packing, by about 0.14 eV (12%) on average, and by up to 1.6 eV."], "members": [{"member": "R = butyl", "note": "A run with spin in rev-vdW-DF2, on the relaxations' k-points, kept 1.3 μB a cell, which the values leave out.", "rev-vdW-DF2": -1.84, "r²SCAN+rVV10": -1.81, "optB88-vdW": -1.83, "BEEF-vdW": -1.77}, {"member": "R = phenyl", "note": "A run with spin in rev-vdW-DF2, on the relaxations' k-points, kept 1.3 μB a cell, which the values leave out.", "rev-vdW-DF2": -1.45, "r²SCAN+rVV10": -1.39, "optB88-vdW": -1.45, "BEEF-vdW": -1.41}, {"member": "R = octyl", "note": "A run with spin in rev-vdW-DF2, on the relaxations' k-points, kept 1.3 μB a cell, which the values leave out.", "rev-vdW-DF2": -1.79, "r²SCAN+rVV10": -1.75, "optB88-vdW": -1.77, "BEEF-vdW": -1.74}, {"member": "R = 1H,1H,2H,2H-perfluorodecyl", "note": "A run with spin in rev-vdW-DF2, on the relaxations' k-points, kept 1.3 μB a cell, which the values leave out.", "rev-vdW-DF2": -0.59, "r²SCAN+rVV10": -0.53, "optB88-vdW": -0.57, "BEEF-vdW": -0.54}, {"member": "R = dodecyl", "note": "A run with spin in rev-vdW-DF2, on the relaxations' k-points, kept 1.3 μB a cell, which the values leave out.", "rev-vdW-DF2": -1.81, "r²SCAN+rVV10": -1.77, "optB88-vdW": -1.8, "BEEF-vdW": -1.76}, {"member": "R = octadecyl", "note": "A run with spin in rev-vdW-DF2, on the relaxations' k-points, kept 1.3 μB a cell, which the values leave out.", "rev-vdW-DF2": -1.78, "r²SCAN+rVV10": -1.76, "optB88-vdW": -1.79, "BEEF-vdW": -1.75}], "agreement": {"margin": 0.3, "all methods": {"on_each_member's_sign": {"agree": 6, "disagree": 0}, "on_each_pair's_order": {"agree": 9, "disagree": 0, "too_close_to_tell": 6}}, "r²SCAN+rVV10 against rev-vdW-DF2": {"on_each_member's_sign": {"agree": 6, "disagree": 0}, "on_each_pair's_order": {"agree": 9, "disagree": 0, "too_close_to_tell": 6}, "mean_difference": 0.0417, "mean_absolute_difference_as_percent_of_the_mean_size": 2.7, "mean_absolute_difference_in_changes_between_members_as_percent_of_their_mean_size": 4.0}, "optB88-vdW against rev-vdW-DF2": {"on_each_member's_sign": {"agree": 6, "disagree": 0}, "on_each_pair's_order": {"agree": 9, "disagree": 0, "too_close_to_tell": 6}, "mean_difference": 0.00833, "mean_absolute_difference_as_percent_of_the_mean_size": 0.8, "mean_absolute_difference_in_changes_between_members_as_percent_of_their_mean_size": 2.9}, "BEEF-vdW against rev-vdW-DF2": {"on_each_member's_sign": {"agree": 6, "disagree": 0}, "on_each_pair's_order": {"agree": 9, "disagree": 0, "too_close_to_tell": 6}, "mean_difference": 0.0483, "mean_absolute_difference_as_percent_of_the_mean_size": 3.1, "mean_absolute_difference_in_changes_between_members_as_percent_of_their_mean_size": 3.1}}}]}